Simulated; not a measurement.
{"film": "amorphous Ga–Zn oxide (Ga:Zn = 5:1)", "defect": "one H in an oxygen vacancy", "series": "Single H atoms in oxygen vacancies in amorphous Ga–Zn oxide (Ga:Zn = 5:1), from site to site", "method": "Plane-wave PAW DFT in our DFT code, at the one k-point (¼, ¼, ¼) and at the film's own fixed lattice. r²SCAN found the structures, with the middle of a smooth cutoff at 330 eV in the searches and then at 540 eV. HSE06, DD-PBE0 and HISS are single points at those structures, at 510 eV. DD-PBE0 has 1/ε∞ = 0.309 of exact exchange, by the film's calculated ε∞, and HISS is a double range-separated hybrid. An even number of electrons was relaxed without spin, and then tested for a lower magnetic state in r²SCAN, but in the hybrids only at saddles with a narrow gap. \"HSE06, relaxed\" is no single point, but has each structure converged again in HSE06. At each charge DFT relaxed starting structures about the site, and for a full shell that stayed there a learned potential proposed more. The lowest form at the site was taken, which needn't be the lowest in the cell. Where hops were searched, it then settled, step by step, into any lower minimum that it reaches with its electrons kept, either over less than 0.2 eV or, if that minimum is no hop away, by a way no higher than its lowest hop. Values are for the settled form unless they say otherwise. Only forms with the H on metal were searched, and a hydroxyl beside trapped electrons may lie lower. Further electrons count as the defect's if a metal within 4.2 Å of the H has a good share of them, so their trap may be a new bond beside it. Some starts at −1 moved metals or an O by 1 to 3 Å to make room for one, and how fast such a form arises is unknown. The learned potential followed up only the first round of those starts, and only where that gave a new or lower form. A hop moves an O or H by over 1.5 Å to another site, or changes what an H is bonded to. It keeps any trapped electrons at every minimum and saddle on its way, and in r²SCAN has a barrier back of at least 0.15 eV. Its barrier is r²SCAN's highest saddle over the start, with no zero-point energy or correction for images. Where it has several, those within 0.1 eV of that one were tested too, and some lower ones, as where its prefactor is large. Its rate adds the waiting time over any of them that lengthens the wait by a quarter or more in some method. An untested one may still be the slowest. A rate is along that one way, and counts no time in any minimum but the start. A hop's end may fall further. A single hop may be undone, so these aren't the activation energies of diffusion. Climbing-image nudged elastic bands (NEBs) ran towards the likeliest neighbouring minima. A saddle was sought at each hump, and any that converged was relaxed down both sides, until saddles, or NEBs with no hump, joined the two ends, or a few rounds had run. The lowest hops found are given, with each sort of end in turn. Rates are from harmonic transition-state theory with quantum modes and no thermal expansion, times Skodje and Truhlar's tunnelling factor for a parabolic barrier. A prefactor is one saddle's rate divided by exp(−barrier/kT), so it includes the zero-point energy, which the barrier leaves out. Every method's rate has r²SCAN's prefactor, in which any other mode within 15 cm⁻¹ of zero counts as 15. The modes are the whole cell's, at the lower cutoff. Structures and charges are r²SCAN's. In, Ga and Zn count as bonded to O within 2.65, 2.35 and 2.5 Å, and to H within 2.45, 2.2 and 2.25. A bond to O is broken or made if it passes that by 0.15 Å on both sides. Coordinates are in Å from the O, the vacant site, the H or the middle of two H.", "film's_making": "The film is modelled by 8 cubic, periodic and stoichiometric cells of 174 atoms, with no surface and no hydrogen of their own. A learned potential cooled each from a melt, at 10 K/ps from 1,900 to 700 K, at no pressure. r²SCAN relaxed the cells to zero pressure, though a cube keeps a shear stress of about 1 GPa, and aged them: it put a vacancy (neutral, and +2) or a proton at each O, or a hydride beside each metal atom, relaxed, undid that and relaxed again, and kept any form that was over 0.04 eV lower with no O–O or metal–metal bond. A wider search can still find lower ones. A sputtered or ALD film isn't made so, and its structure may differ.", "known_errors": "At 34 sites r²SCAN's search was repeated with twice the effort and another seed. Of their 50 lowest barriers, 37 stayed within 0.05 eV. The rest moved by a median of 24%, and three several-fold, mostly as the defect began in another form. At the full cutoff and with opposite finite differences, 12 hops' r²SCAN prefactors moved by 0.08 of a decade (root mean square; 20%), but the harmonic approximation itself wasn't tested. Converged again in cells eight times as large, in r²SCAN at the lower cutoff, 61 barriers moved by 0.10 eV (root mean square; 12% of their mean), and most where the defect rearranges the film widely. Nine more had saddles whose filled level lay over r²SCAN's conduction edge or within 0.3 eV of it, and at least four of those ionised. Even with their electrons kept at the defect, the nine fell by 25% on average (17% in HSE06 at those structures), and two by over 75%. At the same structures, 31 r²SCAN barriers differed in VASP by 0.05 eV (root mean square; 6%). Against the RPA at the same structures, 36 barriers of defects with H were on average 12% lower in r²SCAN, and 7 to 8% in HSE06 and DD-PBE0, while HISS's scattered by 12%. For 24 of bare vacancies, the root mean square difference was 5% in HSE06 and DD-PBE0, 10% in r²SCAN and 14% in HISS.", "lab_check": "We found no measured barrier or rate that is known to be this defect's, so these values are unchecked. Models of films' anneals and transistors' drift that were built on like calculations have missed their tests against measurements.", "cell": {"atoms": "Ga60 Zn12 O102", "side_Å": 12.78, "film's_density_g/cm³": 5.2}, "site": "cell 6, site 142 (Ga3), an O that was chosen at random, apart from its cell's others", "charges": [{"charge": "+1", "start": {"vacant_O_site_in_the_perfect_film": {"its_metals_(and_how_many_O_each_has)": "Ga at 1.85 Å (4 O), Ga at 1.88 Å (4 O), Ga at 1.89 Å (4 O)", "Bader_charge_e": -1.34, "electron's_potential_energy_over_the_mean_at_O_eV": -0.35}, "hydrogen_is": "H on metal", "hydrogen": [{"nearest_O_Å": 2.716, "its_metals": "Ga at 1.66 Å (3 O), Ga at 1.73 Å (3 O)", "Bader_charge_e": -0.47}]}, "search": "49 relaxations at neighbouring places, 44 NEBs and 51 saddles", "hops": [{"hop": "from H on metal to a hydroxyl", "saddles_on_the_way": 1, "H_moves_Å": [2.65], "film's_change": {"furthest_move": "Ga by 0.45 Å"}, "saddle": {"its_unstable_mode_moves_most": "H", "hydrogen": [{"nearest_O_Å": 1.592, "its_metals": "Ga at 1.80 Å (3 O), Ga at 1.88 Å (3 O)", "Bader_charge_e": -0.13}], "atoms_within_3.5_Å_of_the_moving_H_xyz": "H 0.00 0.00 0.00; O -0.69 -0.54 -1.33; Ga 1.09 -1.11 0.91; Ga -0.28 1.50 1.09; O -0.27 -2.37 0.45; O -2.11 1.02 1.31; Ga -1.65 -1.99 -0.75; O 0.43 2.68 -0.09; O 1.58 0.74 -2.18; O 2.82 -0.83 0.42; Ga 0.36 -0.57 -2.89; Ga -3.27 0.58 -0.09; Ga 0.93 2.50 -2.15", "imaginary_wavenumber_cm⁻¹": 1084}, "end": {"hydrogen_is": "a hydroxyl", "hydrogen": [{"nearest_O_Å": 0.966, "next_O_Å": 2.35, "between_those_O_Å": 2.75, "nearest_O's_metals": "Ga at 1.93 Å (4 O), Ga at 1.94 Å (6 O)", "Bader_charge_e": 0.55}], "trapped_electrons": {"of_the_highest_filled_level": "Ga with 3 O has 16% (and gains 0.63 e), Ga with 3 O has 15% (and gains 0.61 e)", "closest_of_those_metals": "Ga–Ga at 2.55 Å, against 3.27 in the perfect film"}}, "end_over_the_start_eV": {"r²SCAN": -0.8, "HSE06": -0.87, "DD-PBE0": -0.84, "HISS": -0.78, "HSE06, relaxed": -0.87}, "barrier_eV": {"r²SCAN": 1.03, "HSE06": 1.08, "DD-PBE0": 1.16, "HISS": 1.31, "HSE06, relaxed": 1.09}, "barrier's_range_across_methods": {"eV": 0.28, "percent_of_their_mean": 24}, "zero-point_change_eV": -0.07, "rates": {"100 °C": {"prefactor_THz": 53.0, "log10_of_the_rate_per_second": {"r²SCAN": -0.2, "HSE06": -0.9, "DD-PBE0": -2.0, "HISS": -4.0, "HSE06, relaxed": -0.9}, "range_in_decades": 3.8, "H's_rate_over_D's": 2.8}, "250 °C": {"prefactor_THz": 22.0, "log10_of_the_rate_per_second": {"r²SCAN": 3.4, "HSE06": 2.9, "DD-PBE0": 2.1, "HISS": 0.7, "HSE06, relaxed": 2.9}, "range_in_decades": 2.7, "H's_rate_over_D's": 2.0}, "400 °C": {"prefactor_THz": 15.0, "log10_of_the_rate_per_second": {"r²SCAN": 5.5, "HSE06": 5.1, "DD-PBE0": 4.5, "HISS": 3.4, "HSE06, relaxed": 5.1}, "range_in_decades": 2.1, "H's_rate_over_D's": 1.7}}}, {"hop": "from H on metal to a hydroxyl", "saddles_on_the_way": 2, "H_moves_Å": [2.28], "film's_change": {"furthest_move": "O by 1.06 Å", "move_over_0.5_Å": "2 O and 1 Ga", "bonds_broken": "1 Ga–O and 2 Zn–O", "bonds_made": "1 Ga–O and 1 Zn–O"}, "saddle": {"its_unstable_mode_moves_most": "H", "hydrogen": [{"nearest_O_Å": 1.466, "its_metals": "Ga at 1.93 Å (3 O), Ga at 1.96 Å (3 O)", "Bader_charge_e": -0.05}], "atoms_within_3.5_Å_of_the_moving_H_xyz": "H 0.00 0.00 0.00; O 1.07 -0.17 0.99; Ga -1.45 1.15 -0.54; Ga -0.41 -1.26 -1.45; Ga 0.44 -1.63 1.97; O 1.40 -1.49 -1.61; O -1.50 2.04 1.21; O -0.85 2.27 -1.84; Ga 2.59 0.77 1.43; O 0.00 -2.94 0.84; Ga -1.69 0.81 2.60; O -0.95 -0.86 2.97; O -1.63 -2.65 -1.16; O 1.62 2.88 -0.57; O -3.31 0.64 -0.43", "imaginary_wavenumber_cm⁻¹": 1208}, "end": {"hydrogen_is": "a hydroxyl", "hydrogen": [{"nearest_O_Å": 1.057, "next_O_Å": 1.44, "between_those_O_Å": 2.5, "nearest_O's_metals": "Ga at 1.85 Å (4 O), Ga at 1.93 Å (4 O)", "Bader_charge_e": 0.64}], "trapped_electrons": {"of_the_highest_filled_level": "Ga with 3 O has 19% (and gains 0.62 e), Ga with 3 O has 18% (and gains 0.60 e)", "closest_of_those_metals": "Ga–Ga at 2.47 Å, against 3.27 in the perfect film"}}, "end_over_the_start_eV": {"r²SCAN": -0.4, "HSE06": -0.47, "DD-PBE0": -0.38, "HISS": -0.21, "HSE06, relaxed": -0.47}, "barrier_eV": {"r²SCAN": 1.05, "HSE06": 1.08, "DD-PBE0": 1.2, "HISS": 1.43, "HSE06, relaxed": 1.08}, "barrier's_range_across_methods": {"eV": 0.38, "percent_of_their_mean": 33}, "zero-point_change_eV": -0.13, "rates": {"100 °C": {"prefactor_THz": 2600.0, "log10_of_the_rate_per_second": {"r²SCAN": 1.2, "HSE06": 0.8, "DD-PBE0": -0.8, "HISS": -3.9, "HSE06, relaxed": 0.8}, "range_in_decades": 5.1, "H's_rate_over_D's": 3.7}, "250 °C": {"prefactor_THz": 650.0, "log10_of_the_rate_per_second": {"r²SCAN": 4.7, "HSE06": 4.4, "DD-PBE0": 3.2, "HISS": 1.0, "HSE06, relaxed": 4.4}, "range_in_decades": 3.7, "H's_rate_over_D's": 2.2}, "400 °C": {"prefactor_THz": 370.0, "log10_of_the_rate_per_second": {"r²SCAN": 6.7, "HSE06": 6.5, "DD-PBE0": 5.6, "HISS": 3.9, "HSE06, relaxed": 6.5}, "range_in_decades": 2.9, "H's_rate_over_D's": 1.9}}}, {"hop": "H moves among the metals", "saddles_on_the_way": 1, "H_moves_Å": [2.88], "film's_change": {"furthest_move": "O by 0.75 Å", "move_over_0.5_Å": "3 O, 2 Ga and 1 Zn", "bonds_broken": "1 Zn–O", "bonds_made": "2 Ga–O and 1 Zn–O"}, "saddle": {"its_unstable_mode_moves_most": "H", "hydrogen": [{"nearest_O_Å": 2.429, "its_metals": "Ga at 1.80 Å (4 O), Ga at 2.17 Å (3 O)", "Bader_charge_e": -0.44}], "atoms_within_3.5_Å_of_the_moving_H_xyz": "H 0.00 0.00 0.00; Ga 1.23 0.56 1.19; Ga -1.06 -1.67 -0.90; O 0.09 -0.33 2.40; O 0.43 -1.66 -1.82; O 2.63 1.02 -0.15; O 0.44 2.19 1.88; O -1.06 -2.67 0.66; O 0.46 2.81 -0.85; Ga 1.82 1.80 -1.64; Ga -0.77 -1.90 2.35", "imaginary_wavenumber_cm⁻¹": 319}, "end": {"hydrogen_is": "H on metal", "hydrogen": [{"nearest_O_Å": 2.404, "its_metals": "Ga at 1.56 Å (4 O)", "Bader_charge_e": -0.39}]}, "end_over_the_start_eV": {"r²SCAN": 1.5, "HSE06": 1.57, "DD-PBE0": 1.63, "HISS": 1.85, "HSE06, relaxed": 1.57}, "barrier_eV": {"r²SCAN": 2.09, "HSE06": 2.15, "DD-PBE0": 2.19, "HISS": 2.39, "HSE06, relaxed": 2.15}, "barrier's_range_across_methods": {"eV": 0.3, "percent_of_their_mean": 14}, "zero-point_change_eV": -0.07, "rates": {"100 °C": {"prefactor_THz": 19.0, "log10_of_the_rate_per_second": {"r²SCAN": -14.9, "HSE06": -15.8, "DD-PBE0": -16.3, "HISS": -18.9, "HSE06, relaxed": -15.8}, "range_in_decades": 4.0, "H's_rate_over_D's": 1.8}, "250 °C": {"prefactor_THz": 12.0, "log10_of_the_rate_per_second": {"r²SCAN": -7.1, "HSE06": -7.7, "DD-PBE0": -8.1, "HISS": -9.9, "HSE06, relaxed": -7.7}, "range_in_decades": 2.9, "H's_rate_over_D's": 1.5}, "400 °C": {"prefactor_THz": 9.0, "log10_of_the_rate_per_second": {"r²SCAN": -2.7, "HSE06": -3.2, "DD-PBE0": -3.5, "HISS": -4.9, "HSE06, relaxed": -3.2}, "range_in_decades": 2.2, "H's_rate_over_D's": 1.4}}}]}], "note_on_the_runs": "A run of rough relaxations has up to four, with the time of all and the steps of the longest.", "run_times": ["rough r²SCAN relaxations of a search, in our DFT code, 15 runs (174 atoms): 516 to 2,726 s each on 4 vCPUs (AMD EPYC, Intel Xeon).", "rough r²SCAN bands, with their saddles and descents, in our DFT code, 17 runs (174 atoms): 23 to 137 s each on one H100.", "rough r²SCAN bands, with their saddles and descents, in our DFT code, 27 runs (174 atoms): 180 to 3,169 s each on 8 vCPUs (AMD EPYC, AMD EPYC 9755, Intel Xeon).", "r²SCAN saddle search and single point, in our DFT code, 3 runs (174 atoms): 14 to 15 s each on one H100.", "single points in HSE06, DD-PBE0, HISS, with the search for lower states, in our DFT code, 6 runs (174 atoms): 38 to 70 s each on one H100.", "HSE06 saddle search and single point, in our DFT code, 3 runs (174 atoms): 27 to 30 s each on one H100.", "r²SCAN relaxation and single point, in our DFT code, 3 runs (174 atoms): 12 to 18 s each on one H100.", "HSE06 relaxation and single point, in our DFT code, 3 runs (174 atoms): 22 to 35 s each on one H100.", "the whole cell's rough r²SCAN force constants, by finite differences, in our DFT code, 4 runs (174 atoms): 166 to 238 s each on one H100."]}